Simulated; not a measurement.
{"material": "Pna2₁ BiInO₃(010) on Pm-3m KMnF₃(110)", "family": "junctions of semiconductors and insulators", "design": {"substrate": "KMnF3", "film": "BiInO3", "fit": 1}, "method": "One abrupt interface between two stoichiometric slabs in vacuum, at 0 K, with the film strained to the substrate. Indices are on the axes of each space group's standard setting. Each crystal was relaxed beforehand in r²SCAN+rVV10 in VASP. The learned potential PET-MAD ranked its faces and endings, and with D3 chose the arrangement, and but for magnetic metals and some other magnets set the film's thinning and inner displacements and each slab's far face, which DFT holds as they are. r²SCAN+rVV10 in our DFT code (PAW, 480 eV, dipole correction) relaxed up to 6 Å on each side of the interface, and the same atoms of each slab alone, for up to three pairs of endings. The values are those of the pair with the highest work of separation less the cost of its two cuts, which is the potential's less what the bare slabs gain in DFT. Band edges are those of the unstrained bulk crystals in HSE06, plus any spin–orbit shift, lined up by the atoms' potentials in each slab's middle, and followed to the interface along any field there. The spin–orbit shifts of BiInO₃ are HSE06's own, on that build. They're how far the whole zone's edges move, against the mean potential, when the coupling is turned on.", "check_against_measurements": {"summary": "The valence offsets were compared with published measurements on 103 pairs, whatever face was measured, and the conduction offsets on 40, many of them derived from measured gaps. They were 0.91 and 0.93 eV off (root mean square). Half of the valence offsets were within 0.38 eV, but 19 missed by over 1 eV, and the worst by 3.9 eV. Sorted afterwards, those with a face that is said to be made neutral by a partly filled plane, or with a warning of a field, did no better than predicting no change, and those with a gap of over 6 eV were about 1.2 eV off. The work and the dipole are unchecked. About a fifth of the library was added after this comparison: most of its magnets, ordered alloys and semimetals, every crystal of over 24 atoms, and those with Pr, Nd or a noble gas.", "properties": {"valence offset": {"bar": "missed, with a mean error in a change of 0.92 eV, against a bar of 0.35 and 1.76 for predicting no change", "least_change_taken_as_resolved": "0.95 eV"}, "conduction offset": {"bar": "missed, with a mean error in a change of 0.70 eV, against a bar of 0.35 and 1.42 for predicting no change", "least_change_taken_as_resolved": "0.95 eV"}}}, "known_limit": "Our DFT code often warns that a k-mesh, which is shifted off Γ, lacks the crystal's symmetry. For 107 bulk crystals with that warning, the HSE06 gaps were within 0.1 eV of VASP's. Its effect on the slabs is untested.", "warnings": ["HSE06 can miss a magnet's gap by over 1 eV. It makes those of iron(III)'s and chromium(III)'s oxides too wide, and those of manganese(II)'s compounds too narrow.", "Nothing tests how far the two crystals would react in time, or whether this interface could be grown. Other faces, endings or oxygen contents can give very different values."], "caution": "Some of these results are doubtful; see the notes after them.", "substrate": {"formula": "KMnF3", "space_group": "Pm-3m", "lattice_lengths_A": [4.153, 4.153, 4.153], "face": "(110)", "cells_in_the_ending": 1, "outer_planes_before_relaxing": "F₂, K₂Mn₂F₂ at 1.5 Å, F₄ at 2.9 Å (the cut goes through a plane of F₄, and leaves it partly filled, with F₂)", "on_the_relaxed_bare_face": "each element's outermost atom lies at a depth of 0.0 Å for F, 1.0 Å for K and 1.1 Å for Mn", "space_group_note": "The group is that without the spins. The cell was relaxed in a magnetic order of lower symmetry.", "hse06_gap_eV": 5.08, "r2scan_rvv10_gap_without_spin_orbit_coupling_eV": 3.21, "spin_orbit_coupling_included": false, "bare_ionisation_energy_eV": 6.68, "bare_electron_affinity_eV": 1.6}, "film": {"formula": "BiInO3", "space_group": "Pna2_1", "lattice_lengths_A": [5.972, 5.618, 8.322], "face": "(010)", "cells_in_the_ending": 1, "outer_planes_before_relaxing": "O₂, O at 0.5 Å, Bi₂In₂ at 1.1 Å, O₂ at 1.9 Å", "on_the_relaxed_bare_face": "each element's outermost atom lies at a depth of 0.0 Å for O, 0.7 Å for Bi and 1.1 Å for In", "note": "The lattice lengths are the unstrained crystal's, and the bare levels the strained film's.", "hse06_gap_eV": 3.68, "r2scan_rvv10_gap_without_spin_orbit_coupling_eV": 3.42, "spin_orbit_coupling_included": true, "bare_ionisation_energy_eV": 6.64, "bare_electron_affinity_eV": 2.96}, "fit": "1 cell of BiInO₃(010) on 1 of KMnF₃(110), with [100] along [1-10], in 48.8 Å² and 140 atoms; the film is strained by −0.2% and −1.7% in the plane and +1.1% along its normal", "values": {"valence_offset_eV": -0.26, "conduction_offset_eV": -1.65, "work_of_separation_J_per_m2": 1.58, "shortest_distance_across_A": 2.04, "interface_dipole_eV": -0.29, "alignment": "staggered (type II), with the lower conduction edge in BiInO₃ and the higher valence edge in KMnF₃"}, "standard_errors": {}, "definitions": {"valence_offset_eV": "The film's valence edge less the substrate's.", "conduction_offset_eV": "The film's conduction edge less the substrate's.", "work_of_separation_J_per_m2": "The energy to part the interface into two relaxed slabs, with the film still strained.", "shortest_distance_across_A": "The shortest distance between an atom of the substrate and one of the film.", "interface_dipole_eV": "How far joining raises the film's levels against the substrate's, from where a common vacuum level puts them."}, "search": ["the learned potential PET-MAD, with D3's dispersion, relaxed 32 placings, and has a work of separation of 1.66 J/m² for this one", "KMnF₃ ends, before relaxing and in one cell of its face, in F₂, K₂Mn₂F₂ at 1.5 Å, F₄ at 2.9 Å (the cut goes through a plane of F₄, and leaves it partly filled, with F₂)", "BiInO₃ ends, before relaxing and in one cell of its face, in O₂, O at 0.5 Å, Bi₂In₂ at 1.1 Å, O₂ at 1.9 Å", "the potential has no spin, and was given Zn in place of Mn"], "other_endings": [], "bonding": "shortest distance across 2.04 Å (O–Mn, the film's atom first); contacts within 1.17 times their covalent radii and 0.7 Å of both atoms' shortest: O–Mn 4.1 per nm² at 2.04–2.05 Å, In–F 4.1 per nm² at 2.14–2.19 Å, O–K 2.1 per nm² at 2.67 Å", "magnetism": ["bulk KMnF₃ is antiferromagnetic, with 4.6 µB on Mn, which came lowest from 4 collinear starts in VASP's r²SCAN before it was relaxed, by 16 meV for each magnetic atom; longer and non-collinear orders weren't tried, and the real crystal's may differ", "in our DFT code's spheres, which differ from VASP's, its magnetic atoms nearest the interface have 4.1 µB on Mn, against 4.0 µB on Mn at the bare face; inside the slab they have 4.2 µB on Mn", "KMnF₃'s cells are counted as magnetic ones, and its slab's moments needn't cancel", "with spins started as in the bulk, the joined cell has 0.0 µB, and its parts 0.0"], "moments_of_the_structures_atoms_bohr_magnetons": [0.06, -0.06, 0.0, 3.84, 0.0, 0.0, -3.84, 0.0, 0.0, -0.01, -0.0, 0.01, 0.0, 4.07, -0.0, -0.0, -4.08, 0.0, -0.0, -0.0, 0.0, 0.0, 0.0, 4.17, 0.0, -0.0, -4.17, -0.0, -0.0, -0.0, 0.0, 0.0, -0.0, 4.17, 0.0, -0.0, -4.17, -0.0, 0.0, -0.0, 0.0, 0.0, -0.0, 4.17, 0.0, 0.0, -4.17, 0.0, -0.0, 0.0, -0.0, 0.0, -0.0, 4.15, -0.0, 0.0, -4.15, -0.0, 0.0, -0.01, -0.0, 0.01, -0.0, 4.11, 0.0, 0.0, -4.12, -0.01, -0.03, 0.03, 0.0, -0.0, 0.0, 0.0, -0.0, 0.0, 0.0, -0.0, -0.0, -0.0, -0.0, -0.0, -0.0, 0.0, 0.0, 0.0, 0.0, -0.0, -0.0, -0.0, -0.0, -0.0, -0.0, 0.0, 0.0, 0.0, 0.0, -0.0, -0.0, -0.0, -0.0, -0.0, -0.0, -0.0, 0.0, 0.0, 0.0, 0.0, -0.0, -0.0, -0.0, -0.0, 0.0, 0.0, 0.0, -0.0, -0.0, -0.0, -0.0, 0.0, 0.0, -0.0, -0.0, -0.0, 0.0, 0.0, 0.0, 0.0, 0.0, -0.0, -0.0, 0.0, 0.0, 0.0, -0.0, 0.0, -0.0, -0.0, -0.03, 0.03], "structure": {"cell_A": [[5.873, 0.0, 0.0], [0.0, 8.306, 0.0], [0.0, 0.0, 53.76]], "symbols": "F F K Mn F K Mn F F F F F K Mn F K Mn F F F F F K Mn F K Mn F F F F F K Mn F K Mn F F F F F K Mn F K Mn F F F F F K Mn F K Mn F F F F F K Mn F K Mn F F F O O O Bi In In Bi O O O O O O Bi In In Bi O O O O O O Bi In In Bi O O O O O O Bi In In Bi O O O O O O Bi In In Bi O O O O O O Bi In In Bi O O O O O O Bi In In Bi O O O", "substrate_atoms": 70, "positions_from_the_learned_potential_A": [[4.47, 4.15, 7.36], [4.47, 0.0, 7.36], [3.18, 2.08, 8.41], [5.87, 4.15, 8.6], [0.25, 6.23, 8.59], [3.18, 6.23, 8.41], [5.87, 0.0, 8.6], [0.25, 2.08, 8.59], [1.65, 8.31, 9.69], [4.54, 0.0, 10.09], [1.65, 4.15, 9.69], [4.54, 4.15, 10.09], [0.04, 6.23, 11.34], [2.94, 0.0, 11.29], [2.9, 2.08, 11.3], [0.04, 2.08, 11.34], [2.94, 4.15, 11.29], [2.9, 6.23, 11.3], [4.4, 4.15, 12.68], [1.47, 4.15, 12.68], [4.4, 0.0, 12.68], [1.47, 0.0, 12.68], [2.94, 2.08, 14.15], [0.0, 4.15, 14.15], [0.0, 6.23, 14.15], [2.94, 6.23, 14.15], [0.0, 0.0, 14.15], [0.0, 2.08, 14.15], [1.47, 0.0, 15.62], [4.4, 0.0, 15.62], [1.47, 4.15, 15.62], [4.4, 4.15, 15.62], [0.0, 6.23, 17.09], [2.94, 0.0, 17.09], [2.94, 2.08, 17.09], [0.0, 2.08, 17.09], [2.94, 4.15, 17.09], [2.94, 6.23, 17.09], [4.4, 4.15, 18.56], [1.47, 4.15, 18.56], [4.4, 0.0, 18.56], [1.47, 0.0, 18.56], [2.94, 2.08, 20.03], [0.0, 4.15, 20.03], [0.0, 6.23, 20.03], [2.94, 6.23, 20.03], [0.0, 0.0, 20.03], [0.0, 2.08, 20.03], [1.47, 0.0, 21.49], [4.4, 0.0, 21.49], [1.47, 4.15, 21.49], [4.4, 4.15, 21.49], [5.86, 6.23, 22.84], [2.94, 8.29, 22.86], [2.94, 2.08, 22.86], [0.03, 2.08, 22.79], [2.93, 4.17, 22.87], [2.97, 6.23, 22.81], [4.35, 4.2, 24.35], [1.4, 4.25, 24.23], [4.37, 8.25, 24.34], [1.41, 8.21, 24.21], [3.11, 2.06, 25.47], [0.01, 4.11, 25.71], [0.09, 6.2, 25.84], [2.89, 6.22, 25.49], [0.05, 0.08, 25.69], [0.15, 2.07, 25.43], [1.91, 0.15, 26.83], [1.9, 3.85, 26.85], [1.8, 7.71, 46.4], [1.47, 4.5, 46.24], [3.0, 2.11, 45.89], [0.81, 2.46, 45.68], [3.38, 0.08, 45.31], [3.3, 4.19, 45.26], [0.36, 6.43, 45.72], [3.69, 6.19, 44.68], [5.37, 0.29, 44.69], [5.08, 3.52, 44.41], [1.88, 3.29, 43.8], [2.41, 0.12, 43.39], [0.69, 6.17, 43.53], [2.96, 6.4, 42.61], [0.3, 4.18, 42.69], [0.35, 8.29, 42.75], [3.62, 2.18, 42.63], [0.0, 1.96, 41.98], [4.21, 4.24, 41.77], [4.53, 7.62, 41.56], [1.52, 7.64, 40.97], [1.26, 4.21, 40.76], [2.97, 1.98, 40.49], [0.64, 2.27, 39.86], [3.24, 8.28, 39.85], [3.24, 4.13, 39.85], [5.85, 6.42, 39.83], [3.51, 6.14, 39.2], [5.22, 0.05, 38.93], [4.96, 3.48, 38.72], [2.02, 3.48, 38.14], [2.28, 0.06, 37.92], [0.57, 6.14, 37.65], [2.91, 6.42, 37.02], [0.31, 4.13, 37.01], [0.3, 8.28, 37.01], [3.57, 2.27, 36.99], [0.03, 1.98, 36.37], [4.2, 4.21, 36.09], [4.46, 7.64, 35.88], [1.52, 7.64, 35.29], [1.26, 4.21, 35.08], [2.97, 1.98, 34.81], [0.64, 2.27, 34.18], [3.24, 8.28, 34.17], [3.24, 4.13, 34.17], [5.85, 6.42, 34.15], [3.51, 6.14, 33.52], [5.22, 0.05, 33.25], [4.96, 3.48, 33.04], [2.0, 3.46, 32.48], [2.31, 0.09, 32.25], [0.62, 6.15, 32.01], [2.88, 6.45, 31.31], [0.3, 4.16, 31.35], [0.32, 0.02, 31.34], [3.55, 2.3, 31.29], [5.86, 2.02, 30.64], [4.18, 4.24, 30.48], [4.57, 7.61, 30.14], [1.53, 7.68, 29.71], [1.26, 4.24, 29.46], [2.96, 2.05, 29.06], [0.52, 2.4, 28.48], [3.18, 0.01, 28.53], [3.24, 4.21, 28.54], [5.71, 6.55, 28.38], [3.53, 6.21, 28.08], [5.06, 0.12, 27.46], [5.0, 3.78, 27.44]], "relaxed_positions_A": [[4.47, 4.15, 7.36], [4.47, 0.0, 7.36], [3.18, 2.08, 8.41], [5.87, 4.15, 8.6], [0.25, 6.23, 8.59], [3.18, 6.23, 8.41], [5.87, 0.0, 8.6], [0.25, 2.08, 8.59], [1.65, 8.31, 9.69], [4.54, 0.0, 10.09], [1.65, 4.15, 9.69], [4.54, 4.15, 10.09], [0.04, 6.23, 11.34], [2.94, 0.0, 11.29], [2.9, 2.08, 11.3], [0.04, 2.08, 11.34], [2.94, 4.15, 11.29], [2.9, 6.23, 11.3], [4.4, 4.15, 12.68], [1.47, 4.15, 12.68], [4.4, 0.0, 12.68], [1.47, 0.0, 12.68], [2.94, 2.08, 14.15], [0.0, 4.15, 14.15], [0.0, 6.23, 14.15], [2.94, 6.23, 14.15], [0.0, 0.0, 14.15], [0.0, 2.08, 14.15], [1.47, 0.0, 15.62], [4.4, 0.0, 15.62], [1.47, 4.15, 15.62], [4.4, 4.15, 15.62], [0.0, 6.23, 17.09], [2.94, 0.0, 17.09], [2.94, 2.08, 17.09], [0.0, 2.08, 17.09], [2.94, 4.15, 17.09], [2.94, 6.23, 17.09], [4.4, 4.15, 18.56], [1.47, 4.15, 18.56], [4.4, 0.0, 18.56], [1.47, 0.0, 18.56], [2.94, 2.08, 20.03], [0.0, 4.15, 20.03], [0.0, 6.23, 20.03], [2.94, 6.23, 20.03], [0.0, 0.0, 20.03], [0.0, 2.08, 20.03], [1.47, 0.0, 21.49], [4.4, 0.0, 21.49], [1.47, 4.15, 21.49], [4.4, 4.15, 21.49], [5.85, 6.23, 22.91], [2.94, 8.3, 22.95], [2.96, 2.08, 22.95], [0.04, 2.09, 22.85], [2.93, 4.17, 22.95], [3.02, 6.23, 22.83], [4.35, 4.24, 24.48], [1.36, 4.33, 24.28], [4.36, 8.24, 24.48], [1.36, 8.13, 24.26], [3.18, 2.09, 25.63], [0.03, 4.13, 25.9], [0.08, 6.23, 26.01], [2.89, 6.23, 25.63], [0.08, 0.07, 25.87], [0.17, 2.08, 25.46], [1.99, 0.18, 26.92], [1.93, 3.88, 26.96], [1.78, 7.71, 46.56], [1.45, 4.5, 46.4], [2.98, 2.11, 46.06], [0.79, 2.45, 45.85], [3.35, 0.08, 45.48], [3.28, 4.19, 45.43], [0.34, 6.42, 45.88], [3.67, 6.18, 44.84], [5.35, 0.29, 44.86], [5.05, 3.52, 44.57], [1.86, 3.29, 43.96], [2.39, 0.12, 43.56], [0.67, 6.17, 43.69], [2.94, 6.39, 42.78], [0.28, 4.18, 42.86], [0.33, 8.29, 42.92], [3.6, 2.18, 42.79], [-0.02, 1.96, 42.15], [4.19, 4.24, 41.93], [4.51, 7.61, 41.73], [1.5, 7.64, 41.14], [1.24, 4.21, 40.93], [2.95, 1.98, 40.66], [0.61, 2.27, 40.03], [3.22, 8.28, 40.02], [3.22, 4.12, 40.01], [5.83, 6.42, 40.0], [3.49, 6.13, 39.37], [5.2, 0.05, 39.1], [4.93, 3.48, 38.89], [2.0, 3.48, 38.3], [2.26, 0.05, 38.09], [0.55, 6.14, 37.82], [2.89, 6.42, 37.19], [0.28, 4.12, 37.18], [0.28, 8.28, 37.17], [3.55, 2.27, 37.16], [0.01, 1.98, 36.53], [4.18, 4.21, 36.26], [4.44, 7.63, 36.05], [1.5, 7.64, 35.46], [1.24, 4.21, 35.25], [2.95, 1.98, 34.98], [0.61, 2.27, 34.35], [3.22, 8.28, 34.34], [3.22, 4.12, 34.33], [5.83, 6.42, 34.32], [3.49, 6.13, 33.69], [5.2, 0.05, 33.42], [4.93, 3.48, 33.21], [1.98, 3.47, 32.63], [2.29, 0.08, 32.41], [0.59, 6.15, 32.16], [2.86, 6.42, 31.51], [0.27, 4.15, 31.51], [0.3, 0.02, 31.52], [3.51, 2.29, 31.46], [5.84, 2.01, 30.8], [4.15, 4.24, 30.65], [4.55, 7.57, 30.33], [1.48, 7.68, 29.85], [1.22, 4.23, 29.61], [2.93, 2.04, 29.27], [0.47, 2.36, 28.67], [3.15, -0.0, 28.71], [3.2, 4.2, 28.71], [5.68, 6.55, 28.62], [3.5, 6.21, 28.23], [5.06, 0.13, 27.72], [4.92, 3.65, 27.63]], "largest_force_eV_per_A": 0.07}, "notes_on_the_results": {"warnings": ["KMnF₃'s bare levels, and so the dipole, are those of its partly filled plane, and may be far from a real surface's. So may the line-up, where the crystals hardly bond.", "The joined cell has rearranged, moving an atom of F in KMnF₃ by 2.5 Å, and another search could end elsewhere.", "Alone, the slab of KMnF₃ has rearranged, moving an atom of F by 2.9 Å, much as in the joined cell. Its bare levels are that slab's, and the work is measured against it.", "The comparison with measurements had no search of the whole zone, and took every spin–orbit shift from r²SCAN, so it doesn't test how the edges of BiInO₃ are found here."]}, "run_times": ["structure search with the learned potential PET-MAD and D3 (140 atoms): 653 s on 16 vCPUs (AMD EPYC).", "r²SCAN+rVV10 potentials and edges of a bulk crystal in our DFT code, 2 runs (10 to 20 atoms): 7 to 10 s each on 16 vCPUs (AMD EPYC).", "HSE06 band edges of a bulk crystal in our DFT code (10 atoms): 36 s on 16 vCPUs (Intel Xeon).", "HSE06 band edges of a bulk crystal in our DFT code (20 atoms): 13 s on 60 vCPUs (AMD EPYC).", "r²SCAN+rVV10 relaxation of a slab in our DFT code, 3 runs (70 to 140 atoms): 60 to 2,453 s each on 16 vCPUs (AMD EPYC, Intel Xeon).", "r²SCAN+rVV10 single point of a slab in our DFT code (140 atoms): 195 s on 60 vCPUs (Intel Xeon).", "r²SCAN+rVV10 single point of a slab in our DFT code, 2 runs (70 atoms): 62 to 130 s each on 16 vCPUs (Intel Xeon).", "HSE06 band edges of KMnF₃, at listed points and over the zone, in our DFT code (10 atoms): 17 s on 16 vCPUs (AMD EPYC).", "HSE06 band edges of BiInO₃, at listed points and over the zone, in our DFT code (20 atoms): 39 s on 16 vCPUs (Intel Xeon).", "HSE06 band edges of BiInO₃ over the zone, without and with spin–orbit coupling, each started from r²SCAN, in our DFT code (20 atoms): 426 s on 16 vCPUs (Intel Xeon)."]}